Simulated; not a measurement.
{"formula": "TlSr2AtO6", "space_group": "R3", "property": "orbital make-up of the electronic states", "method": {"name": "r²SCAN, with Löwdin's projections of the states", "program": "our DFT code", "known_error": "In our tests on 61 crystals, our DFT code and VASP agreed within 0.05 eV on a centre and 1 point on a share nine times in ten, but another choice of orbitals often changes a share by 10 to 60% of itself, and typically moves a centre by 0.1 eV, or by 0.3 for an early metal's d and 0.7 for a metal's p."}, "notes": ["Our DFT code projects the states on free atoms' orbitals, made orthogonal by Löwdin's method, and our own script averages over energy, so counts and shares are approximate.", "A shell's centre is the mean energy of the middle 80% of its filled states, over all its element's atoms, and its marks are the means around their 10% and 90% points. Its count includes its share of the bonds, so a formally empty shell has one too.", "What a shell has below the lowest energy that is counted, as in the 2s bands of N, O and F, is left out, so its count can be short.", "Energies are from the valence-band top, and states are counted down to −12 eV, or −17 for Tl 6s. A shell may have gaps between its marks, so its centre is a mean and needn't be a level. Weight in a distant band can pull a mark far out, and the centre too.", "The shares of the highest filled and the lowest empty state are means over any states that are degenerate with them. Those within 0.3 eV can differ, since a flatter band nearby can outweigh that state.", "The rest of the states lies in shells that aren't named, such as most elements' outer s, or in no orbital, as between the atoms. Most metals' empty p shells aren't projected on, so their neighbours' counts and shares take in part of that weight.", "The empty d shell of Sr is projected on for the shares, and not for the counts.", "The d shell of Sr is wide enough to take in part of the neighbours' states, so its weight in the filled states can be too high.", "These states are calculated without spin–orbit coupling, which would split At 6p and Tl 6p.", "The remaining notes are on the crystal's structure and ground state.", "Nearly all the compounds of At from which the hull is built are copies of like elements' compounds, so a missing competing phase is likelier than usual.", "Spin–orbit coupling, left out unless a result names it, is strong in At. In our r²SCAN tests it raised four astatides' formation energies by 0.2 eV per At atom, lowered KAtF₄'s by as much, and narrowed the astatides' gaps by up to 0.9 eV.", "The gap in r²SCAN is typically 20 to 30% too narrow, by our tests.", "With spin–orbit coupling a gap in r²SCAN is usually too narrow, so it needn't be nearer the real one than the gap without."], "structure": {"cell": {"a": 6.036, "c": 14.757}, "sites": [["Tl", "3a", 0, 0, 0], ["Sr", "3a", 0, 0, 0.2342], ["Sr", "3a", 0, 0, 0.7356], ["At", "3a", 0, 0, 0.5031], ["O", "9b", 0.0048, 0.4111, 0.7637], ["O", "9b", 0.027, 0.6065, 0.2606]], "relaxed_in": "r²SCAN", "starting_structure": "a guess, made by putting other elements into another crystal's structure, with its cell estimated from like compounds, by learned potentials and a fit to DFT's volumes"}, "values": {"filled_shells": {"Tl 6s": {"electrons_per_atom": 0.8, "centre_eV": -6.16, "lower_mark_eV": -7.8, "upper_mark_eV": -3.2}, "Tl 6p": {"electrons_per_atom": 0.7, "centre_eV": -3.79, "lower_mark_eV": -6.1, "upper_mark_eV": -2.1}, "At 6p": {"electrons_per_atom": 2.0, "centre_eV": -5.9, "lower_mark_eV": -7.5, "upper_mark_eV": -4.2}, "O 2p": {"electrons_per_atom": 5.1, "centre_eV": -2.67, "lower_mark_eV": -5.5, "upper_mark_eV": -1.5}}, "shares_within_0.3_eV_of_the_valence_band_top_percent": {"O 2p": 79, "Sr 4d": 2, "Tl 6p": 1, "Tl 6s": 1, "the rest": 17}, "shares_within_0.3_eV_of_the_conduction_band_bottom_percent": {"Tl 6s": 31, "O 2p": 30, "At 6p": 21, "Sr 4d": 4, "Tl 6p": 1, "the rest": 13}, "shares_of_the_highest_filled_state_percent": {"O 2p": 79, "Sr 4d": 2, "Tl 6s": 1, "the rest": 18}, "shares_of_the_lowest_empty_state_percent": {"Tl 6s": 32, "O 2p": 28, "At 6p": 22, "Sr 4d": 5, "the rest": 13}}, "ground_state": {"method": "r²SCAN", "program": "our DFT code", "energy_above_hull_meV_per_atom": 0, "magnetic_order": "none"}, "run_times": {"this_property": ["Our DFT code, r²SCAN single point with density of states, 2 runs (10 atoms, 5×5×5 k-mesh, 11×11×11 k-mesh for the density of states): 22 to 45 s each on 16 vCPUs (Intel Xeon).", "Of these, the runs added for the analysis of the shells (methods run: r²SCAN) used 12 vCPU-minutes.", "Of these, the runs added for the analysis of the band edges (methods run: r²SCAN) used 5.9 vCPU-minutes.", "A calculation may also rest on runs that weren't added for it."]}}